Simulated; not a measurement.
{"formula": "Zr4IrPd3", "space_group": "Pm", "property": "Bader charges", "method": {"name": "r²SCAN, with Bader's analysis of the density", "program": "our DFT code", "known_error": "In our tests on over 100 crystals, our DFT code's and VASP's mean charges of an element differed by 0.01 e in the median, and by about 0.3 e at most, in perchlorates, where our DFT code's match a calculation with all the electrons."}, "notes": ["Sites are numbered by element in the order of the structure's list, and are given only where an element's atoms differ by 0.05 e or more.", "A Bader charge is not an oxidation state: in a salt it's usually smaller, and in an alloy it also counts how the atoms share the space.", "Our own script averages the atoms' charges, and gives any maximum of the density on a bond between two like atoms of a non-metal or metalloid to those atoms.", "Electrons between the atoms, as in an electride, count as an atom's unless the density has a maximum there.", "The values leave out spin–orbit coupling."], "values": {"mean_charges_e": {"Zr": 1.63, "Ir": -2.08, "Pd": -1.48}, "charges_of_unlike_sites_e": {"Pd1": -1.46, "Pd2": -1.54, "Pd3": -1.45}, "mean_basin_volumes_Å3": {"Zr": 14.3, "Ir": 25.8, "Pd": 22.6}}, "structure": {"cell": {"a": 5.421, "b": 4.404, "c": 6.323, "beta": 89.33}, "sites": [["Zr", "1a", 0, 0, 0], ["Zr", "1a", 0.2298, 0, 0.4976], ["Zr", "1b", 0.5115, 0.5, 0.8621], ["Zr", "1b", 0.7106, 0.5, 0.3446], ["Ir", "1a", 0.5234, 0, 0.1315], ["Pd", "1a", 0.7123, 0, 0.6279], ["Pd", "1b", 0.023, 0.5, 0.7126], ["Pd", "1b", 0.197, 0.5, 0.2244]], "relaxed_in": "r²SCAN", "starting_structure": "a guess, made by putting other elements into another crystal's structure, and relaxing or resizing it with learned potentials"}, "ground_state": {"method": "r²SCAN", "program": "our DFT code", "energy_above_hull_meV_per_atom": 0, "magnetic_order": "none"}, "run_times": {"this_property": ["Our DFT code, r²SCAN single point with Bader charges (8 atoms, 560 k-points): 24 s on 16 vCPUs (AMD EPYC)."]}}